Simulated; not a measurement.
{"series": "Ordered monolayers: R–COOH → RCOO* + ½ H₂; bare TiC(100); 5.36 molecules per nm²", "what_changes": "the tail", "about": "These values are gathered from the members' own records, and the series may have further members that aren't given here. A pair of members is compared in the methods that have both. The methods disagree on it if two put it in opposite orders, each by more than any stated margin, and it's otherwise too close to tell if one is within that margin. Signs are counted likewise. A percentage is null where the mean size is within the margin. Agreement between methods doesn't show that they're right.", "quantities": [{"quantity": "the energy of the equation, per molecule, in eV", "methods_and_checks": ["Plane-wave PAW DFT in VASP 6.6.1, at 0 K with no vibrations. rev-vdW-DF2 relaxed the structures, and r²SCAN+rVV10, optB88-vdW and BEEF-vdW are single points on those. This slab is thin: with four more planes, two layers' changes of work function moved by 0.10 and 0.06 eV (5 and 19%), and the energy moved by at most 0.05 eV (4%). These calculations missed our marks against measured monolayers, as their changes of work function are off by 69 to 87%, mostly too negative, and their energies are unchecked. A second, harder search of 55 random layers found a packing over 0.1 eV lower for 3 of them, by up to 0.3 eV (16%). It moved their changes of work function, which depend strongly on the packing, by about 0.14 eV (12%) on average, and by up to 1.6 eV."], "members": [{"member": "R = butyl", "rev-vdW-DF2": -1.22, "r²SCAN+rVV10": -1.27, "optB88-vdW": -1.53, "BEEF-vdW": -0.89}, {"member": "R = octyl", "rev-vdW-DF2": -1.54, "r²SCAN+rVV10": -1.6, "optB88-vdW": -2.0, "BEEF-vdW": -1.12}, {"member": "R = dodecyl", "rev-vdW-DF2": -1.86, "r²SCAN+rVV10": -1.94, "optB88-vdW": -2.46, "BEEF-vdW": -1.33}, {"member": "R = octadecyl", "rev-vdW-DF2": -2.36, "r²SCAN+rVV10": -2.43, "optB88-vdW": -3.17, "BEEF-vdW": -1.7}], "agreement": {"margin": 0.1, "all methods": {"on_each_member's_sign": {"agree": 4, "disagree": 0}, "on_each_pair's_order": {"agree": 6, "disagree": 0}}, "r²SCAN+rVV10 against rev-vdW-DF2": {"on_each_member's_sign": {"agree": 4, "disagree": 0}, "on_each_pair's_order": {"agree": 6, "disagree": 0}, "mean_difference": -0.065, "mean_absolute_difference_as_percent_of_the_mean_size": 3.7, "mean_absolute_difference_in_changes_between_members_as_percent_of_their_mean_size": 2.7}, "optB88-vdW against rev-vdW-DF2": {"on_each_member's_sign": {"agree": 4, "disagree": 0}, "on_each_pair's_order": {"agree": 6, "disagree": 0}, "mean_difference": -0.545, "mean_absolute_difference_as_percent_of_the_mean_size": 31.2, "mean_absolute_difference_in_changes_between_members_as_percent_of_their_mean_size": 43.9}, "BEEF-vdW against rev-vdW-DF2": {"on_each_member's_sign": {"agree": 4, "disagree": 0}, "on_each_pair's_order": {"agree": 6, "disagree": 0}, "mean_difference": 0.485, "mean_absolute_difference_as_percent_of_the_mean_size": 27.8, "mean_absolute_difference_in_changes_between_members_as_percent_of_their_mean_size": 29.4}}}, {"quantity": "the change of work function, in eV", "methods_and_checks": ["Plane-wave PAW DFT in VASP 6.6.1, at 0 K with no vibrations. rev-vdW-DF2 relaxed the structures, and r²SCAN+rVV10, optB88-vdW and BEEF-vdW are single points on those. This slab is thin: with four more planes, two layers' changes of work function moved by 0.10 and 0.06 eV (5 and 19%), and the energy moved by at most 0.05 eV (4%). These calculations missed our marks against measured monolayers, as their changes of work function are off by 69 to 87%, mostly too negative, and their energies are unchecked. A second, harder search of 55 random layers found a packing over 0.1 eV lower for 3 of them, by up to 0.3 eV (16%). It moved their changes of work function, which depend strongly on the packing, by about 0.14 eV (12%) on average, and by up to 1.6 eV."], "members": [{"member": "R = butyl", "rev-vdW-DF2": -0.37, "r²SCAN+rVV10": -0.34, "optB88-vdW": -0.33, "BEEF-vdW": -0.2}, {"member": "R = octyl", "rev-vdW-DF2": -0.38, "r²SCAN+rVV10": -0.35, "optB88-vdW": -0.34, "BEEF-vdW": -0.2}, {"member": "R = dodecyl", "rev-vdW-DF2": -0.37, "r²SCAN+rVV10": -0.34, "optB88-vdW": -0.34, "BEEF-vdW": -0.2}, {"member": "R = octadecyl", "rev-vdW-DF2": -0.37, "r²SCAN+rVV10": -0.34, "optB88-vdW": -0.33, "BEEF-vdW": -0.2}], "agreement": {"margin": 0.3, "all methods": {"on_each_member's_sign": {"agree": 0, "disagree": 0, "too_close_to_tell": 4}, "on_each_pair's_order": {"agree": 0, "disagree": 0, "too_close_to_tell": 6}}, "r²SCAN+rVV10 against rev-vdW-DF2": {"on_each_member's_sign": {"agree": 4, "disagree": 0}, "on_each_pair's_order": {"agree": 0, "disagree": 0, "too_close_to_tell": 6}, "mean_difference": 0.03, "mean_absolute_difference_as_percent_of_the_mean_size": 8.1, "mean_absolute_difference_in_changes_between_members_as_percent_of_their_mean_size": null}, "optB88-vdW against rev-vdW-DF2": {"on_each_member's_sign": {"agree": 4, "disagree": 0}, "on_each_pair's_order": {"agree": 0, "disagree": 0, "too_close_to_tell": 6}, "mean_difference": 0.0375, "mean_absolute_difference_as_percent_of_the_mean_size": 10.1, "mean_absolute_difference_in_changes_between_members_as_percent_of_their_mean_size": null}, "BEEF-vdW against rev-vdW-DF2": {"on_each_member's_sign": {"agree": 0, "disagree": 0, "too_close_to_tell": 4}, "on_each_pair's_order": {"agree": 0, "disagree": 0, "too_close_to_tell": 6}, "mean_difference": 0.172, "mean_absolute_difference_as_percent_of_the_mean_size": 46.3, "mean_absolute_difference_in_changes_between_members_as_percent_of_their_mean_size": null}}}]}